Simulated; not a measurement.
{"series": "The size of Bi on a site of In in crystals with a gap, at the charge +2", "what_changes": "the host", "about": "These values are gathered from the members' own records, and the series may have further members that aren't given here. A pair of members is compared in the methods that have both. The methods disagree on it if two put it in opposite orders, each by more than any stated margin, and it's otherwise too close to tell if one is within that margin. Signs are counted likewise. A percentage is null where the mean size is within the margin. Agreement between methods doesn't show that they're right.", "quantities": [{"quantity": "the relaxation volume with the Fermi level tied to the conduction band's edge, in Å³", "methods_and_checks": ["Plane-wave PAW DFT, from supercells' stresses, with each method on its own lattice. Against measurements, and as a share of their mean size, HSE06 missed the volumes of 12 dopants in Si, Ge, GaAs and diamond by 20% on average, the pressure shifts of 16 levels in Si, Ge, GaAs and InP by 19%, and the traceless dipoles of 6 defects in Si and diamond by 26%, with every clear sign right. Most of those levels' shifts are largely the band's own. No other host was checked, and so no oxide or nitride."], "members": [{"member": "bixbyite In2O3", "HSE06": 16.1, "DD-r²SCAN": 15.3, "r²SCAN": 15.9}, {"member": "zinc-blende InP", "HSE06": 40.1, "DD-r²SCAN": 40.1, "r²SCAN": 40.2}], "agreement": {"margin": 0.7, "all methods": {"on_each_member's_sign": {"agree": 2, "disagree": 0}, "on_each_pair's_order": {"agree": 1, "disagree": 0}}, "DD-r²SCAN against HSE06": {"on_each_member's_sign": {"agree": 2, "disagree": 0}, "on_each_pair's_order": {"agree": 1, "disagree": 0}, "mean_difference": -0.4, "mean_absolute_difference_as_percent_of_the_mean_size": 1.4, "mean_absolute_difference_in_changes_between_members_as_percent_of_their_mean_size": 3.3}, "r²SCAN against HSE06": {"on_each_member's_sign": {"agree": 2, "disagree": 0}, "on_each_pair's_order": {"agree": 1, "disagree": 0}, "mean_difference": -0.05, "mean_absolute_difference_as_percent_of_the_mean_size": 0.5, "mean_absolute_difference_in_changes_between_members_as_percent_of_their_mean_size": 1.3}}}]}